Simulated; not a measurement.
{"material": "amorphous Si₄₇Y₄₁Al₁₂ oxynitride with 37% N", "family": "silicate, aluminate and oxynitride glasses", "design": {"Al": 12, "Mg": 0, "Sr": 0, "La": 0, "Y": 41, "Sc": 0, "Ta": 0, "Ti": 0, "nitrogen": 37}, "nominal_atomic_percent": {"Si": 19.07, "Y": 16.64, "Al": 4.87, "O": 37.43, "N": 21.98}, "method": "One small cell of this glass, which a learned potential quenched from the melt. r²SCAN in the DFT code relaxed the atoms without spin, in a cell whose volume the potential had set, and HSE06 was run on the result. A gap lies between a cell's highest filled and lowest empty levels at Γ, so tail and defect states count. The formation energy is from the elements' crystals and O₂ and N₂ molecules, with no correction. The quench is many orders of magnitude faster than any real melt's, and the glass has no hydrogen or pores, so a deposited film may be denser or lighter. This composition may crystallise, unmix or lose nitrogen when it is really melted.", "check_against_measurements": "None of these values has been checked against measurements.", "atoms_in_the_cell": {"Al": 4, "N": 18, "O": 30, "Si": 15, "Y": 14}, "shows_crystalline_order": false, "formation_energy_ev_per_atom": -2.592, "r2scan_gap_ev": 3.388, "hse06_gap_ev": 4.217, "relaxation": {"converged": true, "steps": 8, "energy_change_ev": -0.188, "largest_force_left_ev_per_angstrom": 0.019}, "structure_from_the_learned_potential": {"cubic_cell_side_angstrom": 10.155, "positions_angstrom": {"Al": [[6.639, 8.434, 9.976], [4.517, 3.012, 2.241], [3.731, 6.473, 5.393], [3.702, 2.767, 5.428]], "N": [[9.951, 8.441, 1.697], [2.425, 9.354, 2.076], [9.517, 1.257, 8.264], [7.513, 4.041, 4.394], [6.712, 4.742, 9.852], [3.308, 1.908, 1.339], [6.254, 2.44, 1.436], [4.611, 2.938, 9.264], [5.352, 6.047, 4.708], [4.886, 3.21, 4.045], [1.964, 6.543, 1.449], [5.201, 10.051, 2.21], [1.865, 2.381, 5.543], [1.788, 2.102, 8.928], [9.965, 4.184, 5.768], [0.281, 3.095, 3.135], [8.54, 5.91, 1.391], [7.571, 3.234, 6.972]], "O": [[9.519, 1.445, 5.07], [4.0, 6.772, 7.1], [5.696, 9.207, 5.352], [6.136, 7.269, 1.044], [7.871, 7.875, 3.397], [3.627, 4.6, 1.936], [8.11, 5.952, 6.583], [3.916, 9.941, 9.945], [10.055, 6.43, 3.628], [3.782, 3.956, 6.737], [2.132, 5.725, 5.23], [7.007, 1.963, 9.151], [2.39, 4.29, 9.944], [3.424, 0.227, 4.374], [1.048, 9.322, 4.47], [9.578, 8.689, 6.825], [8.049, 7.726, 9.117], [1.432, 8.52, 9.748], [3.395, 9.668, 6.97], [3.402, 7.877, 4.257], [7.221, 0.563, 7.028], [10.09, 1.048, 0.704], [9.592, 3.49, 10.003], [5.725, 8.736, 8.502], [4.812, 1.427, 6.112], [0.598, 5.869, 7.925], [7.309, 9.919, 0.538], [4.044, 6.214, 9.745], [6.21, 4.997, 2.371], [7.759, 0.958, 2.929]], "Si": [[6.599, 0.729, 1.743], [2.509, 9.154, 3.775], [5.924, 4.648, 4.021], [8.267, 4.385, 5.923], [7.988, 1.829, 7.811], [6.847, 5.782, 1.09], [9.075, 7.181, 2.52], [4.327, 10.042, 5.675], [1.429, 8.129, 1.219], [3.048, 5.52, 0.678], [3.722, 0.224, 1.371], [6.151, 3.096, 10.015], [0.346, 2.822, 4.825], [0.189, 2.073, 9.573], [3.014, 2.702, 9.964]], "Y": [[5.081, 5.059, 8.012], [8.522, 3.623, 2.163], [5.732, 7.969, 3.369], [1.653, 4.023, 7.319], [9.976, 0.424, 2.857], [0.118, 6.698, 5.896], [6.951, 1.815, 5.005], [9.518, 9.357, 9.635], [5.108, 0.803, 8.348], [1.573, 5.039, 3.205], [3.393, 8.114, 8.693], [0.802, 0.39, 6.482], [7.367, 8.365, 6.877], [8.987, 5.505, 9.143]]}}, "structure_relaxed_by_dft": {"cubic_cell_side_angstrom": 10.155, "positions_angstrom": {"Al": [[6.644, 8.445, 9.994], [4.513, 3.013, 2.251], [3.719, 6.466, 5.396], [3.684, 2.768, 5.428]], "N": [[9.966, 8.445, 1.699], [2.442, 9.341, 2.052], [9.515, 1.26, 8.245], [7.51, 4.062, 4.408], [6.72, 4.729, 9.866], [3.305, 1.915, 1.35], [6.255, 2.442, 1.439], [4.612, 2.925, 9.278], [5.349, 6.055, 4.723], [4.894, 3.217, 4.054], [1.949, 6.524, 1.399], [5.21, 10.054, 2.226], [1.854, 2.401, 5.546], [1.818, 2.051, 8.907], [9.948, 4.165, 5.832], [0.245, 3.11, 3.157], [8.526, 5.936, 1.394], [7.522, 3.162, 6.902]], "O": [[9.525, 1.448, 5.076], [3.971, 6.75, 7.104], [5.665, 9.178, 5.379], [6.123, 7.263, 1.041], [7.861, 7.855, 3.381], [3.644, 4.616, 1.929], [8.092, 5.92, 6.647], [3.956, 9.947, 9.95], [10.06, 6.419, 3.612], [3.802, 3.952, 6.729], [2.125, 5.707, 5.242], [6.996, 1.962, 9.146], [2.379, 4.255, 9.944], [3.417, 0.212, 4.368], [1.052, 9.346, 4.438], [9.574, 8.675, 6.81], [8.062, 7.787, 9.107], [1.44, 8.543, 9.738], [3.37, 9.638, 6.958], [3.371, 7.851, 4.24], [7.206, 0.535, 7.058], [10.081, 1.114, 0.696], [9.662, 3.536, 9.849], [5.723, 8.713, 8.513], [4.787, 1.405, 6.101], [0.625, 5.918, 7.94], [7.317, 9.934, 0.555], [4.04, 6.183, 9.722], [6.21, 5.011, 2.385], [7.77, 0.975, 2.941]], "Si": [[6.605, 0.739, 1.761], [2.51, 9.141, 3.756], [5.923, 4.66, 4.032], [8.259, 4.37, 5.949], [7.977, 1.813, 7.813], [6.839, 5.776, 1.085], [9.086, 7.186, 2.518], [4.305, 10.023, 5.67], [1.438, 8.124, 1.201], [3.047, 5.492, 0.655], [3.738, 0.233, 1.374], [6.15, 3.097, 10.024], [0.332, 2.841, 4.847], [0.216, 2.083, 9.526], [3.011, 2.684, 9.962]], "Y": [[5.095, 5.037, 7.989], [8.48, 3.653, 2.218], [5.724, 7.939, 3.366], [1.662, 4.039, 7.337], [10.014, 0.5, 2.851], [0.132, 6.651, 5.915], [6.907, 1.834, 5.016], [9.53, 9.393, 9.659], [5.105, 0.828, 8.329], [1.591, 5.057, 3.201], [3.428, 8.098, 8.695], [0.789, 0.405, 6.48], [7.385, 8.353, 6.904], [9.052, 5.555, 9.175]]}}, "run_times": ["a learned potential's quench at 7 K/ps in LAMMPS, 4 melts to a run, 4 runs (399 to 402 atoms): 4,879 to 5,481 s each on 4 vCPUs (AMD EPYC).", "a learned potential's quench of 6 small cells in LAMMPS (79 atoms): 262 s on 4 vCPUs (AMD EPYC).", "r²SCAN relaxation, 6 runs (79 to 81 atoms): 24 to 118 s each on 16 vCPUs (AMD EPYC, Intel Xeon).", "r²SCAN single point, 6 runs (79 to 81 atoms): 7 to 13 s each on 16 vCPUs (AMD EPYC, Intel Xeon).", "HSE06 single point, 6 runs (79 to 81 atoms): 13 to 30 s each on 16 vCPUs (AMD EPYC, Intel Xeon)."]}